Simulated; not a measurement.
{"material": "I4₁/amd TiO₂(112) on I4/mmm Sr₃Ti₂O₇(001)", "family": "junctions of semiconductors and insulators", "design": {"substrate": "Sr3Ti2O7", "film": "TiO2 I4_1/amd", "fit": 1}, "method": "One abrupt interface between two stoichiometric slabs in vacuum, at 0 K, with the film strained to the substrate. Indices are on the axes of each space group's standard setting. Each crystal was relaxed beforehand in r²SCAN+rVV10 in VASP. The learned potential PET-MAD ranked its faces and endings, and with D3 chose the arrangement, and but for magnetic metals and some other magnets set the film's thinning and inner displacements and each slab's far face, which DFT holds as they are. r²SCAN+rVV10 in our DFT code (PAW, 480 eV, dipole correction) relaxed up to 6 Å on each side of the interface, and the same atoms of each slab alone, for up to three pairs of endings. The values are those of the pair with the highest work of separation less the cost of its two cuts, which is the potential's less what the bare slabs gain in DFT. Band edges are those of the unstrained bulk crystals in HSE06, plus any spin–orbit shift from r²SCAN in VASP, lined up by the atoms' potentials in each slab's middle, and followed to the interface along any field there.", "check_against_measurements": {"summary": "The valence offsets were compared with published measurements on 103 pairs, whatever face was measured, and the conduction offsets on 40, many of them derived from measured gaps. They were 0.91 and 0.93 eV off (root mean square). Half of the valence offsets were within 0.38 eV, but 19 missed by over 1 eV, and the worst by 3.9 eV. Sorted afterwards, those with a face that is said to be made neutral by a partly filled plane, or with a warning of a field, did no better than predicting no change, and those with a gap of over 6 eV were about 1.2 eV off. The work and the dipole are unchecked. About a fifth of the library was added after this comparison: most of its magnets, ordered alloys and semimetals, every crystal of over 24 atoms, and those with Pr, Nd or a noble gas.", "properties": {"valence offset": {"bar": "missed, with a mean error in a change of 0.92 eV, against a bar of 0.35 and 1.76 for predicting no change", "least_change_taken_as_resolved": "0.95 eV"}, "conduction offset": {"bar": "missed, with a mean error in a change of 0.70 eV, against a bar of 0.35 and 1.42 for predicting no change", "least_change_taken_as_resolved": "0.95 eV"}}}, "known_limit": "Our DFT code often warns that a k-mesh, which is shifted off Γ, lacks the crystal's symmetry. For 107 bulk crystals with that warning, the HSE06 gaps were within 0.1 eV of VASP's. Its effect on the slabs is untested.", "warnings": ["Nothing tests how far the two crystals would react in time, or whether this interface could be grown. Other faces, endings or oxygen contents can give very different values."], "substrate": {"formula": "Sr3Ti2O7", "space_group": "I4/mmm", "lattice_lengths_A": [3.896, 3.896, 20.329], "face": "(001)", "cells_in_the_ending": 1, "outer_planes_before_relaxing": "SrO, TiO₂ at 2.0 Å", "on_the_relaxed_bare_face": "each element's outermost atom lies at a depth of 0.0 Å for O, 0.2 Å for Sr and 1.9 Å for Ti", "hse06_gap_eV": 3.45, "r2scan_rvv10_gap_without_spin_orbit_coupling_eV": 2.35, "spin_orbit_coupling_included": true, "bare_ionisation_energy_eV": 4.75, "bare_electron_affinity_eV": 1.3}, "film": {"formula": "TiO2", "space_group": "I4_1/amd", "lattice_lengths_A": [3.785, 3.785, 9.516], "face": "(112)", "cells_in_the_ending": 1, "outer_planes_before_relaxing": "O₂, Ti₂ at 1.0 Å, O₂ at 1.9 Å, O₂ at 2.3 Å", "on_the_relaxed_bare_face": "each element's outermost atom lies at a depth of 0.0 Å for O and 1.0 Å for Ti", "note": "The lattice lengths are the unstrained crystal's, and the bare levels the strained film's.", "hse06_gap_eV": 3.59, "r2scan_rvv10_gap_without_spin_orbit_coupling_eV": 2.48, "spin_orbit_coupling_included": false, "bare_ionisation_energy_eV": 8.75, "bare_electron_affinity_eV": 5.16}, "fit": "1 cell of TiO₂(112) on 2 of Sr₃Ti₂O₇(001), with [11-1] along [1-10], in 30.4 Å² and 96 atoms; the film is strained by +2.9% and +0.9% in the plane and −2.3% along its normal", "values": {"valence_offset_eV": -2.16, "conduction_offset_eV": -2.02, "work_of_separation_J_per_m2": 0.85, "shortest_distance_across_A": 2.42, "interface_dipole_eV": 1.83, "alignment": "staggered (type II), with the lower conduction edge in TiO₂ and the higher valence edge in Sr₃Ti₂O₇"}, "standard_errors": {}, "definitions": {"valence_offset_eV": "The film's valence edge less the substrate's.", "conduction_offset_eV": "The film's conduction edge less the substrate's.", "work_of_separation_J_per_m2": "The energy to part the interface into two relaxed slabs, with the film still strained.", "shortest_distance_across_A": "The shortest distance between an atom of the substrate and one of the film.", "interface_dipole_eV": "How far joining raises the film's levels against the substrate's, from where a common vacuum level puts them."}, "search": ["the learned potential PET-MAD, with D3's dispersion, relaxed 32 placings, and has a work of separation of 1.01 J/m² for this one", "Sr₃Ti₂O₇ ends, before relaxing and in one cell of its face, in SrO, TiO₂ at 2.0 Å", "TiO₂ ends, before relaxing and in one cell of its face, in O₂, Ti₂ at 1.0 Å, O₂ at 1.9 Å, O₂ at 2.3 Å"], "other_endings": [], "bonding": "shortest distance across 2.42 Å (O–Sr, the film's atom first); contacts within 1.17 times their covalent radii and 0.7 Å of both atoms' shortest: O–Sr 6.6 per nm² at 2.42 Å", "structure": {"cell_A": [[3.896, 3.896, 0.0], [-3.896, 3.896, 0.0], [0.0, 0.0, 51.2]], "symbols": "O Sr Ti O O Sr O O O Ti Sr O O Sr Ti O O Sr O O O Ti Sr O O Sr Ti O O Sr O O O Ti Sr O O Sr Ti O O Sr O O O Ti Sr O O O Ti Ti O O O O Ti Ti O O O O Ti Ti O O O O Ti Ti O O O O Ti Ti O O O O Ti Ti O O O O Ti Ti O O O O Ti Ti O O", "substrate_atoms": 48, "positions_from_the_learned_potential_A": [[3.89, 3.89, 6.7], [-1.94, 5.85, 6.9], [-3.89, 3.9, 8.61], [-0.0, 5.84, 8.65], [1.95, 3.89, 8.65], [-1.94, 5.85, 10.63], [3.89, 3.89, 10.62], [0.0, 1.95, 12.56], [-1.95, 3.9, 12.56], [0.0, 0.0, 12.59], [1.95, 1.95, 14.35], [0.0, 0.0, 14.54], [1.95, 1.95, 16.83], [0.0, 0.0, 17.02], [1.95, 1.95, 18.79], [1.95, 3.9, 18.82], [-0.0, 5.84, 18.82], [-3.89, 3.9, 20.77], [1.92, 1.97, 20.73], [-1.93, 3.9, 22.64], [0.0, 1.95, 22.75], [-1.94, 5.84, 22.77], [-3.86, 3.88, 24.49], [-1.87, 5.75, 24.65], [-0.0, 3.89, 6.7], [-1.94, 1.95, 6.9], [0.01, 3.9, 8.61], [-0.0, 1.95, 8.65], [-1.95, 3.89, 8.65], [-1.94, 1.95, 10.63], [-0.0, 3.89, 10.62], [0.0, 5.84, 12.56], [1.95, 3.9, 12.56], [0.0, 3.9, 12.59], [1.95, 5.84, 14.35], [0.0, 3.9, 14.54], [1.95, 5.84, 16.83], [0.0, 3.9, 17.02], [1.95, 5.84, 18.79], [-1.95, 3.9, 18.82], [-0.0, 1.95, 18.82], [0.01, 3.9, 20.77], [1.97, 5.82, 20.73], [1.95, 3.9, 22.75], [0.0, 5.86, 22.64], [-1.95, 1.96, 22.78], [-0.02, 3.93, 24.49], [1.85, 5.93, 24.65], [-1.41, 5.28, 44.5], [1.38, 6.38, 44.5], [-0.22, 6.24, 43.52], [-1.56, 3.68, 43.52], [0.02, 4.77, 42.55], [-3.03, 3.93, 42.56], [-0.57, 2.39, 42.31], [2.38, 3.33, 42.31], [0.71, 3.48, 41.3], [-0.42, 0.72, 41.31], [0.92, 1.86, 40.36], [1.85, 4.82, 40.36], [0.37, 7.25, 39.97], [-0.54, 4.27, 39.97], [-2.26, 4.53, 39.04], [0.62, 5.55, 39.05], [-2.01, 2.85, 38.09], [-1.06, 5.8, 38.1], [1.39, 4.34, 37.71], [0.44, 1.38, 37.7], [-1.25, 1.64, 36.76], [1.64, 2.66, 36.77], [2.9, 3.86, 35.81], [-0.05, 2.92, 35.82], [-1.49, 5.35, 35.43], [1.45, 6.29, 35.42], [-0.23, 6.55, 34.48], [-1.25, 3.67, 34.49], [0.01, 4.87, 33.53], [-2.93, 3.93, 33.54], [-0.48, 2.46, 33.15], [2.46, 3.41, 33.14], [0.78, 3.67, 32.2], [-0.24, 0.79, 32.21], [1.06, 1.94, 31.25], [1.94, 4.97, 31.26], [-3.44, 3.45, 30.84], [-0.46, 4.36, 30.84], [-2.09, 4.61, 29.94], [0.71, 5.71, 29.95], [-1.98, 2.94, 28.87], [-0.96, 5.82, 28.87], [1.46, 4.4, 28.71], [0.51, 1.45, 28.69], [-0.94, 1.72, 27.72], [1.71, 2.96, 27.72], [2.9, 3.98, 26.77], [0.07, 2.92, 26.77]], "relaxed_positions_A": [[3.89, 3.89, 6.7], [-1.94, 5.85, 6.9], [-3.89, 3.9, 8.61], [-0.0, 5.84, 8.65], [1.95, 3.89, 8.65], [-1.94, 5.85, 10.63], [3.89, 3.89, 10.62], [0.0, 1.95, 12.56], [-1.95, 3.9, 12.56], [0.0, 0.0, 12.59], [1.95, 1.95, 14.35], [0.0, 0.0, 14.54], [1.95, 1.95, 16.83], [0.0, 0.0, 17.02], [1.95, 1.95, 18.79], [1.95, 3.9, 18.82], [0.0, 5.84, 18.82], [-3.89, 3.91, 20.75], [1.94, 1.97, 20.77], [-1.91, 3.91, 22.68], [0.02, 1.96, 22.75], [-1.93, 5.87, 22.77], [-3.82, 3.89, 24.45], [-1.89, 5.78, 24.71], [-0.0, 3.89, 6.7], [-1.94, 1.95, 6.9], [0.01, 3.9, 8.61], [-0.0, 1.95, 8.65], [-1.95, 3.89, 8.65], [-1.94, 1.95, 10.63], [-0.0, 3.89, 10.62], [0.0, 5.84, 12.56], [1.95, 3.9, 12.56], [0.0, 3.9, 12.59], [1.95, 5.84, 14.35], [0.0, 3.9, 14.54], [1.95, 5.84, 16.83], [0.0, 3.9, 17.02], [1.95, 5.84, 18.79], [-1.95, 3.9, 18.82], [0.0, 1.95, 18.82], [0.01, 3.91, 20.75], [1.97, 5.83, 20.77], [1.96, 3.91, 22.75], [0.02, 5.89, 22.68], [-1.92, 1.97, 22.77], [-0.0, 3.97, 24.45], [1.89, 5.9, 24.72], [-1.53, 5.15, 44.26], [1.26, 6.26, 44.26], [-0.34, 6.12, 43.28], [-1.67, 3.56, 43.28], [-0.1, 4.65, 42.31], [-3.15, 3.81, 42.32], [-0.69, 2.26, 42.07], [2.26, 3.21, 42.07], [0.6, 3.36, 41.06], [-0.54, 0.6, 41.07], [0.8, 1.74, 40.12], [1.74, 4.7, 40.13], [0.25, 7.13, 39.74], [-0.66, 4.14, 39.73], [-2.37, 4.41, 38.8], [0.51, 5.42, 38.81], [-2.13, 2.73, 37.85], [-1.18, 5.68, 37.86], [1.27, 4.22, 37.47], [0.32, 1.26, 37.46], [-1.36, 1.52, 36.52], [1.52, 2.54, 36.53], [2.78, 3.74, 35.57], [-0.16, 2.79, 35.58], [-1.61, 5.23, 35.19], [1.33, 6.17, 35.18], [-0.35, 6.43, 34.24], [-1.37, 3.55, 34.25], [-0.1, 4.75, 33.29], [-3.05, 3.8, 33.3], [-0.6, 2.34, 32.91], [2.35, 3.28, 32.9], [0.66, 3.54, 31.96], [-0.36, 0.67, 31.97], [0.93, 1.85, 31.04], [1.84, 4.84, 31.05], [-3.51, 3.34, 30.63], [-0.56, 4.28, 30.62], [-2.21, 4.53, 29.69], [0.63, 5.59, 29.69], [-2.08, 2.88, 28.64], [-1.02, 5.72, 28.65], [1.42, 4.34, 28.47], [0.44, 1.42, 28.46], [-1.04, 1.7, 27.45], [1.69, 2.86, 27.46], [2.94, 3.91, 26.63], [0.01, 2.95, 26.63]], "largest_force_eV_per_A": 0.043}, "run_times": ["structure search with the learned potential PET-MAD and D3 (96 atoms): 211 s on 16 vCPUs (AMD EPYC).", "r²SCAN+rVV10 potentials and edges of a bulk crystal in our DFT code, 2 runs (6 to 12 atoms): 7 to 9 s each on 16 vCPUs (AMD EPYC, Intel Xeon).", "HSE06 band edges of a bulk crystal in our DFT code, 2 runs (6 to 12 atoms): 8 to 14 s each on 16 vCPUs (AMD EPYC).", "r²SCAN+rVV10 relaxation of a slab in our DFT code, 3 runs (48 to 96 atoms): 49 to 373 s each on 16 vCPUs (AMD EPYC).", "r²SCAN+rVV10 single point of a slab in our DFT code, 3 runs (48 to 96 atoms): 16 to 80 s each on 16 vCPUs (AMD EPYC)."]}